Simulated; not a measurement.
{"formula": "BeHBr", "space_group": "Cmc2_1", "property": "orbital make-up of the electronic states", "method": {"name": "r²SCAN+rVV10, with Löwdin's projections of the states", "program": "our DFT code", "known_error": "In our tests on 61 crystals, our DFT code and VASP agreed within 0.05 eV on a centre and 1 point on a share nine times in ten, but another choice of orbitals often changes a share by 10 to 60% of itself, and typically moves a centre by 0.1 eV, or by 0.3 for an early metal's d and 0.7 for a metal's p."}, "notes": ["Our DFT code projects the states on free atoms' orbitals, made orthogonal by Löwdin's method, and our own script averages over energy, so counts and shares are approximate.", "A shell's centre is the mean energy of the middle 80% of its filled states, over all its element's atoms, and its marks are the means around their 10% and 90% points. Its count includes its share of the bonds, so a formally empty shell has one too.", "Energies are from the valence-band top, and states are counted down to −12 eV, or −17 for Br 4p. A shell may have gaps between its marks, so its centre is a mean and needn't be a level. Weight in a distant band can pull a mark far out, and the centre too.", "The shares of the highest filled and the lowest empty state are means over any states that are degenerate with them. Those within 0.3 eV can differ, since a flatter band nearby can outweigh that state.", "These states are calculated without spin–orbit coupling, which would split Br 4p.", "The remaining notes are on the crystal's structure and ground state.", "The gap in r²SCAN+rVV10 is typically 20 to 30% too narrow, by our tests."], "caution": "Some of these results are doubtful; see the notes after them.", "values": {"filled_shells": {"H 1s": {"electrons_per_atom": 1.1, "centre_eV": -3.22, "lower_mark_eV": -5.5, "upper_mark_eV": -0.5}, "Br 4p": {"electrons_per_atom": 5.2, "centre_eV": -1.59, "lower_mark_eV": -3.6, "upper_mark_eV": -0.4}}, "shares_within_0.3_eV_of_the_valence_band_top_percent": {"Br 4p": 78, "H 1s": 17, "the rest": 5}, "shares_within_0.3_eV_of_the_conduction_band_bottom_percent": {"Br 4p": 5, "H 1s": 1, "the rest": 94}, "shares_of_the_highest_filled_state_percent": {"Br 4p": 77, "H 1s": 18, "the rest": 5}, "shares_of_the_lowest_empty_state_percent": {"Br 4p": 2, "H 1s": 1, "the rest": 97}}, "structure": {"cell": {"a": 3.497, "b": 13.547, "c": 4.137}, "sites": [["Be", "4a", 0, 0.0547, 0], ["H", "4a", 0, 0.038, 0.3403], ["Br", "4a", 0, 0.3546, 0.3888]], "relaxed_in": "r²SCAN+rVV10", "starting_structure": "a guess, made by putting other elements into another crystal's structure, and relaxing or resizing it with learned potentials"}, "ground_state": {"method": "r²SCAN+rVV10", "program": "our DFT code", "energy_above_hull_meV_per_atom": 0, "magnetic_order": "none"}, "notes_on_the_results": {"notes": ["The rest of the states lies in shells that aren't named, such as most elements' outer s, or in no orbital, as between the atoms. At the conduction-band bottom it is so large that the named shells are a poor description."]}, "run_times": {"this_property": ["Our DFT code, r²SCAN+rVV10 single point with density of states (6 atoms, 384 k-points, 3,584-point k-mesh for the density of states): 11 s on 16 vCPUs (Intel Xeon)."]}}